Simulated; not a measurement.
{"material": "P-3m1 HfTe₂(0001) on R-3m ScAlCO(01-12)", "family": "metals on semiconductors and insulators", "design": {"substrate": "ScAlCO", "film": "HfTe2", "fit": 1}, "method": "One abrupt interface between two stoichiometric slabs in vacuum, at 0 K, with the film strained to the substrate. Indices are on the axes of each space group's standard setting. Each crystal was relaxed beforehand in r²SCAN+rVV10 in VASP. The learned potential PET-MAD ranked its faces and endings, and with D3 chose the arrangement, and but for magnetic metals and some other magnets set the film's thinning and inner displacements and each slab's far face, which DFT holds as they are. r²SCAN+rVV10 in our DFT code (PAW, 480 eV, dipole correction) relaxed up to 6 Å on each side of the interface, and the same atoms of each slab alone, for up to three pairs of endings. The values are those of the pair with the highest work of separation less the cost of its two cuts, which is the potential's less what the bare slabs gain in DFT. Band edges are those of the unstrained bulk crystals in HSE06, plus any spin–orbit shift from r²SCAN in VASP, lined up by the atoms' potentials in each slab's middle, and followed to the interface along any field there.", "check_against_measurements": {"summary": "The barriers were compared with published measurements on 249 pairs, whatever face was measured and with a pair's two barriers related by its measured gap, and were 0.45 eV off for electrons and 0.53 for holes (root mean square), with the largest misses on wide gaps. Their differences between two substrates under one metal beat predicting none, though for electrons only narrowly without the gaps of over 5 eV, but those between two metals on one substrate didn't: they were 0.44 eV off against 0.38, though 70% of those measured at 0.2 eV or more had the right sign. The works were compared with those of 62 pairs, mostly from liquid drops on ceramics or glass and then raised by 28% (the median by which the solid metals' calculated surface energies exceed their liquids' measured surface tensions), and were 0.76 J/m² too high on average, most of all on nitrides, SiC and diamond, and their differences were worse than predicting none (1.04 against 0.54 J/m²). The dipole is unchecked. Where two metals' barriers were calculated to differ by 0.65 eV or more, the measured difference was typically a third of that, so a ranking of metals is the calculation's, and may not hold in real contacts. The 25 electron barriers that were calculated at 0.6 eV or less, with 1.5 eV or more for holes, were 0.5 eV too low on average. About a fifth of the library was added after this comparison: most of its magnets, ordered alloys and semimetals, every crystal of over 24 atoms, and those with Pr, Nd or a noble gas. Eleven electron barriers with those metals, seven of them Cr's, were then 0.77 eV off, or 0.43 without Cr on BN, which was 2.2 eV too low. Three more were stopped unfinished.", "properties": {"electron barrier": {"bar": "missed, with an error in a change of substrate of 0.63 eV, against a bar of 0.40 and 1.31 for predicting no change", "least_change_taken_as_resolved": "0.65 eV"}, "hole barrier": {"bar": "missed, with an error in a change of substrate of 0.80 eV, against a bar of 0.40 and 1.71 for predicting no change", "least_change_taken_as_resolved": "0.8 eV"}}, "failed": {"a barrier's change between two metals on one substrate": "an error of 0.44 eV, against a bar of 0.40 and 0.38 for predicting no change", "work of separation": "an error in a change of 1.04 J/m², against a bar of 0.45 and 0.54 for predicting no change"}}, "known_limit": "Against measurements of liquid metals on crystals with a gap, this method's works of separation did worse than predicting no change. They are those of ideal, clean faces, and can be many times the measured ones, above all on diamond, SiC and nitrides. Our DFT code often warns that a k-mesh, which is shifted off Γ, lacks the crystal's symmetry. For 107 bulk crystals with that warning, the HSE06 gaps were within 0.1 eV of VASP's. Its effect on the slabs is untested.", "warnings": ["Nothing tests how far the two crystals would react in time, or whether this interface could be grown. Other faces, endings or oxygen contents can give very different values."], "caution": "Some of these results are doubtful; see the notes after them.", "substrate": {"formula": "ScAlCO", "space_group": "R-3m", "lattice_lengths_A": [3.268, 3.268, 30.049], "face": "(01-12)", "cells_in_the_ending": 1, "outer_planes_before_relaxing": "Al, O at 0.3 Å, C at 0.8 Å, Sc₂ at 1.5 Å (the cut goes through a plane of Al₂O, and leaves it partly filled, with Al)", "on_the_relaxed_bare_face": "each element's outermost atom lies at a depth of 0.0 Å for Al, 0.1 Å for O, 0.4 Å for C and 1.1 Å for Sc", "hse06_gap_eV": 1.17, "r2scan_rvv10_gap_without_spin_orbit_coupling_eV": 0.6, "spin_orbit_coupling_included": false, "bare_ionisation_energy_eV": 3.65, "bare_electron_affinity_eV": 2.48}, "film": {"formula": "HfTe2", "space_group": "P-3m1", "lattice_lengths_A": [3.964, 3.964, 6.768], "face": "(0001)", "cells_in_the_ending": 1, "outer_planes_before_relaxing": "Te, Hf at 1.7 Å", "on_the_relaxed_bare_face": "each element's outermost atom lies at a depth of 0.0 Å for Te and 1.8 Å for Hf", "note": "The lattice lengths are the unstrained crystal's, and the bare levels the strained film's.", "bare_work_function_eV": 4.84}, "fit": "5 cells of HfTe₂(0001) on 2 of ScAlCO(01-12), with [1-100] along [2-1-10], in 66.6 Å² and 158 atoms; the film is strained by +2.9% and −4.8% in the plane and +1.0% along its normal", "values": {"electron_barrier_eV": 1.05, "hole_barrier_eV": 0.12, "work_of_separation_J_per_m2": 0.43, "shortest_distance_across_A": 2.87, "interface_dipole_eV": 1.31}, "standard_errors": {"electron_barrier_eV": 0.2, "hole_barrier_eV": 0.2, "interface_dipole_eV": 0.2}, "definitions": {"electron_barrier_eV": "The substrate's conduction edge less the Fermi level.", "hole_barrier_eV": "The Fermi level less the substrate's valence edge.", "work_of_separation_J_per_m2": "The energy to part the interface into two relaxed slabs, with the film still strained.", "shortest_distance_across_A": "The shortest distance between an atom of the substrate and one of the film.", "interface_dipole_eV": "How far joining raises the film's levels against the substrate's, from where a common vacuum level puts them.", "standard_errors": "Rough allowances for tied endings, a field in a slab, charge in r²SCAN's bands or a semimetal's gap on the k-mesh. They aren't statistical, and leave out the method's own error."}, "search": ["the learned potential PET-MAD, with D3's dispersion, relaxed 32 placings, and has a work of separation of 0.54 J/m² for this one", "ScAlCO ends, before relaxing and in one cell of its face, in Al, O at 0.3 Å, C at 0.8 Å, Sc₂ at 1.5 Å (the cut goes through a plane of Al₂O, and leaves it partly filled, with Al)", "HfTe₂ ends, before relaxing and in one cell of its face, in Te, Hf at 1.7 Å"], "other_endings": [], "bonding": "shortest distance across 2.87 Å (Te–Al, the film's atom first); contacts within 1.17 times their covalent radii and 0.7 Å of both atoms' shortest: Te–Al 3.0 per nm² at 2.87–2.90 Å", "structure": {"cell_A": [[-6.537, 0.0, 0.0], [-3.268, -10.192, 0.0], [0.0, 0.0, 48.0]], "symbols": "Al O C Sc Sc C O Al Al O C Sc Sc C O Al Al O C Sc Sc C O Al Al O C Sc Sc C O Al Al O C Sc Sc C O Al Al O C Sc Sc C O Al Al O C Sc Sc C O Al Al O C Sc Sc C O Al Al O C Sc Sc C O Al Al O C Sc Sc C O Al Al O C Sc Sc C O Al Al O C Sc Sc C O Al Al O C Sc Sc C O Al Al O C Sc Sc C O Al Al O C Sc Sc C O Al Al O C Sc Sc C O Al Te Hf Te Te Hf Te Te Hf Te Te Hf Te Te Hf Te Te Hf Te Te Hf Te Te Hf Te Te Hf Te Te Hf Te", "substrate_atoms": 128, "positions_from_the_learned_potential_A": [[-6.54, -1.1, 6.61], [-6.54, -2.88, 6.7], [-4.9, -0.23, 7.06], [-4.9, -3.59, 7.75], [-6.54, -8.67, 7.74], [-4.9, -7.25, 8.39], [-6.54, -4.49, 8.83], [-4.9, -0.52, 9.09], [-6.54, -6.31, 9.13], [-4.9, -2.35, 9.41], [-6.54, -9.85, 9.83], [-6.54, -3.21, 10.53], [-4.9, -8.21, 10.52], [-6.54, -6.61, 11.16], [-4.9, -3.95, 11.63], [-6.54, -0.01, 11.83], [-4.9, -5.75, 11.95], [-6.54, -1.81, 12.17], [-4.9, -9.33, 12.63], [-4.9, -2.62, 13.28], [-6.54, -7.72, 13.28], [-4.9, -6.1, 13.94], [-6.54, -3.43, 14.4], [-4.9, -9.68, 14.61], [-6.54, -5.23, 14.73], [-4.9, -1.29, 14.95], [-6.54, -8.8, 15.41], [-6.54, -2.1, 16.06], [-4.9, -7.19, 16.06], [-6.54, -5.58, 16.72], [-4.9, -2.9, 17.18], [-6.54, -9.16, 17.39], [-4.9, -4.7, 17.52], [-6.54, -0.76, 17.73], [-4.9, -8.28, 18.19], [-4.9, -1.57, 18.85], [-6.54, -6.67, 18.85], [-4.9, -5.06, 19.5], [-6.54, -2.38, 19.96], [-4.9, -8.63, 20.18], [-3.27, -4.18, 20.3], [-4.9, -0.24, 20.52], [-6.54, -7.76, 20.97], [-6.54, -1.05, 21.63], [-4.9, -6.14, 21.63], [-3.27, -4.53, 22.28], [-4.9, -1.86, 22.74], [-6.54, -8.09, 22.95], [-4.9, -3.67, 23.09], [-3.27, -9.9, 23.26], [-4.9, -7.24, 23.73], [-4.9, -0.45, 24.38], [-6.54, -5.64, 24.42], [-4.9, -4.03, 25.08], [-6.53, -1.33, 25.47], [-4.9, -7.55, 25.78], [-3.26, -3.16, 25.84], [-4.89, -9.36, 26.03], [-6.54, -6.62, 26.51], [-3.27, -0.08, 27.15], [-4.9, -5.2, 27.21], [-3.25, -3.48, 27.82], [-4.88, -0.86, 28.13], [-4.89, -2.64, 28.4], [-3.27, -1.1, 6.61], [-3.27, -2.88, 6.7], [-1.63, -0.23, 7.06], [-1.63, -3.59, 7.75], [-3.27, -8.67, 7.74], [-8.17, -7.25, 8.39], [-3.27, -4.49, 8.83], [-1.63, -0.52, 9.09], [-3.27, -6.31, 9.13], [-1.64, -2.35, 9.41], [-3.27, -9.85, 9.83], [-3.27, -3.21, 10.53], [-8.17, -8.21, 10.52], [-3.27, -6.61, 11.16], [-1.63, -3.95, 11.63], [-3.27, -0.01, 11.83], [-8.17, -5.75, 11.95], [-3.27, -1.81, 12.17], [-8.17, -9.33, 12.63], [-1.63, -2.62, 13.28], [-3.27, -7.72, 13.28], [-8.17, -6.1, 13.94], [-3.27, -3.43, 14.4], [-8.17, -9.68, 14.61], [-3.27, -5.23, 14.73], [-1.63, -1.29, 14.95], [-3.27, -8.8, 15.41], [-3.27, -2.1, 16.06], [-8.17, -7.19, 16.06], [-3.27, -5.58, 16.72], [-1.63, -2.9, 17.18], [-3.27, -9.16, 17.39], [-1.63, -4.7, 17.52], [-3.27, -0.76, 17.73], [-8.17, -8.28, 18.19], [-1.63, -1.57, 18.85], [-3.27, -6.67, 18.85], [-1.63, -5.06, 19.5], [-3.27, -2.38, 19.96], [-8.17, -8.63, 20.18], [-6.54, -4.18, 20.3], [-1.63, -0.24, 20.52], [-3.27, -7.76, 20.97], [-3.27, -1.05, 21.63], [-8.17, -6.14, 21.63], [-6.54, -4.53, 22.28], [-1.63, -1.86, 22.74], [-3.27, -8.09, 22.95], [-1.63, -3.67, 23.09], [-6.53, -9.9, 23.26], [-8.17, -7.25, 23.74], [-1.63, -0.46, 24.39], [-3.27, -5.64, 24.42], [-1.63, -4.03, 25.06], [-3.27, -1.32, 25.48], [-8.18, -7.55, 25.79], [-6.54, -3.16, 25.83], [-8.18, -9.36, 26.06], [-3.27, -6.6, 26.5], [-6.52, -0.14, 27.15], [-8.18, -5.18, 27.24], [-6.55, -3.46, 27.82], [-1.64, -0.8, 28.08], [-1.64, -2.58, 28.42], [-6.86, -3.55, 41.39], [-5.83, -1.51, 39.62], [-1.51, -1.5, 37.86], [-7.01, -3.57, 34.57], [-5.97, -1.45, 32.88], [-1.69, -1.6, 31.11], [-3.6, -5.58, 41.39], [-2.56, -3.55, 39.62], [-4.78, -3.54, 37.86], [-3.82, -5.63, 34.56], [-2.71, -3.63, 32.89], [-4.95, -3.49, 31.11], [-3.6, -9.66, 41.39], [-2.56, -7.63, 39.62], [-4.78, -7.62, 37.86], [-3.81, -9.61, 34.55], [-2.77, -7.6, 32.74], [-4.98, -7.61, 30.92], [-6.86, -7.62, 41.39], [-5.83, -5.59, 39.62], [-8.05, -5.58, 37.86], [-7.08, -7.62, 34.52], [-6.03, -5.63, 32.75], [-8.24, -5.56, 30.95], [-3.6, -1.51, 41.39], [-5.83, -9.67, 39.62], [-8.05, -9.66, 37.86], [-3.73, -1.48, 34.56], [-6.02, -9.61, 32.75], [-8.26, -9.65, 31.01]], "relaxed_positions_A": [[-6.54, -1.1, 6.61], [-6.54, -2.88, 6.7], [-4.9, -0.23, 7.06], [-4.9, -3.59, 7.75], [-6.54, -8.67, 7.74], [-4.9, -7.25, 8.39], [-6.54, -4.49, 8.83], [-4.9, -0.52, 9.09], [-6.54, -6.31, 9.13], [-4.9, -2.35, 9.41], [-6.54, -9.85, 9.83], [-6.54, -3.21, 10.53], [-4.9, -8.21, 10.52], [-6.54, -6.61, 11.16], [-4.9, -3.95, 11.63], [-6.54, -0.01, 11.83], [-4.9, -5.75, 11.95], [-6.54, -1.81, 12.17], [-4.9, -9.33, 12.63], [-4.9, -2.62, 13.28], [-6.54, -7.72, 13.28], [-4.9, -6.1, 13.94], [-6.54, -3.43, 14.4], [-4.9, -9.68, 14.61], [-6.54, -5.23, 14.73], [-4.9, -1.29, 14.95], [-6.54, -8.8, 15.41], [-6.54, -2.1, 16.06], [-4.9, -7.19, 16.06], [-6.54, -5.58, 16.72], [-4.9, -2.9, 17.18], [-6.54, -9.16, 17.39], [-4.9, -4.7, 17.52], [-6.54, -0.76, 17.73], [-4.9, -8.28, 18.19], [-4.9, -1.57, 18.85], [-6.54, -6.67, 18.85], [-4.9, -5.06, 19.5], [-6.54, -2.38, 19.96], [-4.9, -8.63, 20.18], [-3.27, -4.18, 20.3], [-4.9, -0.24, 20.52], [-6.54, -7.76, 20.97], [-6.54, -1.05, 21.63], [-4.9, -6.14, 21.63], [-3.27, -4.53, 22.28], [-4.9, -1.86, 22.74], [-6.54, -8.11, 22.96], [-4.9, -3.66, 23.09], [-3.27, -9.91, 23.27], [-4.9, -7.23, 23.73], [-4.9, -0.48, 24.39], [-6.54, -5.64, 24.42], [-4.9, -4.04, 25.07], [-6.53, -1.34, 25.47], [-4.9, -7.58, 25.77], [-3.27, -3.15, 25.84], [-4.9, -9.38, 26.02], [-6.54, -6.64, 26.5], [-3.27, -0.07, 27.14], [-4.9, -5.2, 27.19], [-3.26, -3.5, 27.83], [-4.9, -0.86, 28.11], [-4.9, -2.63, 28.4], [-3.27, -1.1, 6.61], [-3.27, -2.88, 6.7], [-1.63, -0.23, 7.06], [-1.63, -3.59, 7.75], [-3.27, -8.67, 7.74], [-8.17, -7.25, 8.39], [-3.27, -4.49, 8.83], [-1.63, -0.52, 9.09], [-3.27, -6.31, 9.13], [-1.64, -2.35, 9.41], [-3.27, -9.85, 9.83], [-3.27, -3.21, 10.53], [-8.17, -8.21, 10.52], [-3.27, -6.61, 11.16], [-1.63, -3.95, 11.63], [-3.27, -0.01, 11.83], [-8.17, -5.75, 11.95], [-3.27, -1.81, 12.17], [-8.17, -9.33, 12.63], [-1.63, -2.62, 13.28], [-3.27, -7.72, 13.28], [-8.17, -6.1, 13.94], [-3.27, -3.43, 14.4], [-8.17, -9.68, 14.61], [-3.27, -5.23, 14.73], [-1.63, -1.29, 14.95], [-3.27, -8.8, 15.41], [-3.27, -2.1, 16.06], [-8.17, -7.19, 16.06], [-3.27, -5.58, 16.72], [-1.63, -2.9, 17.18], [-3.27, -9.16, 17.39], [-1.63, -4.7, 17.52], [-3.27, -0.76, 17.73], [-8.17, -8.28, 18.19], [-1.63, -1.57, 18.85], [-3.27, -6.67, 18.85], [-1.63, -5.06, 19.5], [-3.27, -2.38, 19.96], [-8.17, -8.63, 20.18], [-6.54, -4.18, 20.3], [-1.63, -0.24, 20.52], [-3.27, -7.76, 20.97], [-3.27, -1.05, 21.63], [-8.17, -6.14, 21.63], [-6.54, -4.53, 22.28], [-1.63, -1.86, 22.74], [-3.27, -8.11, 22.96], [-1.63, -3.66, 23.09], [-6.54, -9.91, 23.27], [-8.17, -7.23, 23.74], [-1.63, -0.49, 24.39], [-3.27, -5.64, 24.42], [-1.64, -4.03, 25.06], [-3.27, -1.33, 25.48], [-8.17, -7.57, 25.78], [-6.54, -3.16, 25.84], [-8.18, -9.38, 26.04], [-3.27, -6.63, 26.5], [-6.53, -0.1, 27.14], [-8.17, -5.19, 27.24], [-6.55, -3.49, 27.83], [-1.64, -0.81, 28.07], [-1.64, -2.58, 28.41], [-6.85, -3.55, 41.38], [-5.81, -1.52, 39.61], [-1.5, -1.51, 37.85], [-7.0, -3.57, 34.61], [-5.98, -1.47, 32.9], [-1.69, -1.58, 31.13], [-3.58, -5.59, 41.38], [-2.54, -3.56, 39.61], [-4.77, -3.55, 37.85], [-3.8, -5.62, 34.59], [-2.71, -3.6, 32.91], [-4.94, -3.5, 31.13], [-3.58, -9.67, 41.38], [-2.54, -7.64, 39.61], [-4.77, -7.63, 37.85], [-3.78, -9.63, 34.58], [-2.74, -7.61, 32.79], [-4.97, -7.62, 30.99], [-6.85, -7.63, 41.38], [-5.81, -5.6, 39.61], [-8.04, -5.59, 37.85], [-7.05, -7.61, 34.57], [-6.02, -5.61, 32.79], [-8.24, -5.57, 31.01], [-3.58, -1.52, 41.38], [-5.81, -9.68, 39.61], [-8.04, -9.67, 37.85], [-3.73, -1.48, 34.6], [-6.01, -9.62, 32.81], [-8.25, -9.65, 31.06]], "largest_force_eV_per_A": 0.013}, "notes_on_the_results": {"warnings": ["ScAlCO's bare levels, and so the dipole, are those of its partly filled plane, and may be far from a real surface's. So may the line-up, where the crystals hardly bond.", "The Fermi level has reached r²SCAN's own valence band, whose carriers hold it back, so the barriers are less sure. The edges are read just behind the relaxed atoms.", "HfTe₂ has few states at its Fermi level, which its faces, strain or doping can therefore move, and it's calculated without spin–orbit coupling."]}, "run_times": ["structure search with the learned potential PET-MAD and D3 (158 atoms): 258 s on 16 vCPUs (AMD EPYC).", "r²SCAN+rVV10 potentials and edges of a bulk crystal in our DFT code (8 atoms): 5 s on 16 vCPUs (AMD EPYC).", "HSE06 band edges of a bulk crystal in our DFT code (8 atoms): 6 s on 16 vCPUs (AMD EPYC).", "r²SCAN+rVV10 relaxation of a slab in our DFT code, 3 runs (30 to 158 atoms): 43 to 895 s each on 16 vCPUs (Intel Xeon).", "r²SCAN+rVV10 single point of a slab in our DFT code, 2 runs (128 to 158 atoms): 178 to 754 s each on 60 vCPUs (AMD EPYC, Intel Xeon).", "r²SCAN+rVV10 single point of a slab in our DFT code (30 atoms): 148 s on 16 vCPUs (Intel Xeon)."]}